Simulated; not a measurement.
{"series": "Adsorption of the hydrides of Si, P, S and Cl on TiN(111), with a full layer of O in the places of the next N", "what_changes": "the element", "about": "These values are gathered from the members' own records, and the series may have further members that aren't given here. A pair of members is compared in the methods that have both. The methods disagree on it if two put it in opposite orders, each by more than any stated margin, and it's otherwise too close to tell if one is within that margin. Signs are counted likewise. A percentage is null where the mean size is within the margin. Agreement between methods doesn't show that they're right.", "quantities": [{"quantity": "adsorption energy, in eV", "methods_and_checks": ["Plane-wave PAW DFT, with one adsorbate in a periodic slab's cell. A learned potential proposed the poses, r²SCAN+rVV10 relaxed the best, and the other functionals took its lowest structure, which they relaxed again on metals and left as it was elsewhere, so another form may be lower in them. Each value is for the lowest structure found in which the adsorbate stays whole, counted from the clean slab and the free adsorbate, and is negative for binding. A member that reacted in every start, or in effect in its lowest structure, is missing. Reactions weren't searched for and no barrier was calculated, so a member with no remark on a lower product may be only metastable too. Members can also differ in their cell, as each one's coverage shows, and unlike surfaces in their slab's thickness and in how fully they're ended."], "members": [{"member": "SiH4", "note": "1.1 per nm²; no bond to the surface; its class is unchecked against measurements", "r²SCAN+rVV10": -0.21, "rev-vdW-DF2": -0.19, "vdW-DF2": -0.21}, {"member": "PH3", "note": "1.1 per nm²; no bond to the surface; its class is unchecked against measurements", "r²SCAN+rVV10": -0.19, "rev-vdW-DF2": -0.18, "vdW-DF2": -0.2}, {"member": "H2S", "note": "1.1 per nm²; no bond to the surface; its class is unchecked against measurements", "r²SCAN+rVV10": -0.18, "rev-vdW-DF2": -0.16, "vdW-DF2": -0.19}, {"member": "HCl", "note": "1.1 per nm²; hydrogen-bonded; its class is unchecked against measurements", "r²SCAN+rVV10": -0.19, "rev-vdW-DF2": -0.17, "vdW-DF2": -0.19}], "agreement": {"margin": 0.05, "all methods": {"on_each_member's_sign": {"agree": 4, "disagree": 0}, "on_each_pair's_order": {"agree": 0, "disagree": 0, "too_close_to_tell": 6}}, "rev-vdW-DF2 against r²SCAN+rVV10": {"on_each_member's_sign": {"agree": 4, "disagree": 0}, "on_each_pair's_order": {"agree": 0, "disagree": 0, "too_close_to_tell": 6}, "mean_difference": 0.0175, "mean_absolute_difference_as_percent_of_the_mean_size": 9.1, "mean_absolute_difference_in_changes_between_members_as_percent_of_their_mean_size": null}, "vdW-DF2 against r²SCAN+rVV10": {"on_each_member's_sign": {"agree": 4, "disagree": 0}, "on_each_pair's_order": {"agree": 0, "disagree": 0, "too_close_to_tell": 6}, "mean_difference": -0.005, "mean_absolute_difference_as_percent_of_the_mean_size": 2.6, "mean_absolute_difference_in_changes_between_members_as_percent_of_their_mean_size": null}}}]}